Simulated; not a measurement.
{"formula": "Ac2Be2SiO7", "space_group": "P-42_1m", "property": "orbital make-up of the electronic states", "method": {"name": "r²SCAN, with Löwdin's projections of the states", "program": "our DFT code", "known_error": "In our tests on 61 crystals, our DFT code and VASP agreed within 0.05 eV on a centre and 1 point on a share nine times in ten, but another choice of orbitals often changes a share by 10 to 60% of itself, and typically moves a centre by 0.1 eV, or by 0.3 for an early metal's d and 0.7 for a metal's p."}, "notes": ["Our DFT code projects the states on free atoms' orbitals, made orthogonal by Löwdin's method, and our own script averages over energy, so counts and shares are approximate.", "A shell's centre is the mean energy of the middle 80% of its filled states, over all its element's atoms, and its marks are the means around their 10% and 90% points. Its count includes its share of the bonds, so a formally empty shell has one too.", "What a shell has below the lowest energy that is counted, as in the 2s bands of N, O and F, is left out, so its count can be short.", "Energies are from the valence-band top, and states are counted down to −12 eV. A shell may have gaps between its marks, so its centre is a mean and needn't be a level. Weight in a distant band can pull a mark far out, and the centre too.", "The shares of the highest filled and the lowest empty state are means over any states that are degenerate with them. Those within 0.3 eV can differ, since a flatter band nearby can outweigh that state.", "The d shell of Ac is wide enough to take in part of the neighbours' states, so its weight in the filled states can be too high.", "The f shell of Ac is empty in the free atom, so its count is mixed in from other states, and its weight in the filled states depends much on the projection.", "The values leave out spin–orbit coupling.", "The remaining notes are on the crystal's structure and ground state.", "The gap in r²SCAN is typically 20 to 30% too narrow, by our tests."], "caution": "Some of these results are doubtful; see the notes after them.", "values": {"filled_shells": {"Ac 6d": {"electrons_per_atom": 1.0, "centre_eV": -2.64, "lower_mark_eV": -5.1, "upper_mark_eV": -1.0}, "Ac 5f": {"electrons_per_atom": 0.4, "centre_eV": -2.26, "lower_mark_eV": -5.1, "upper_mark_eV": -0.6}, "Si 3p": {"electrons_per_atom": 0.9, "centre_eV": -4.62, "lower_mark_eV": -5.5, "upper_mark_eV": -3.1}, "O 2p": {"electrons_per_atom": 4.9, "centre_eV": -2.49, "lower_mark_eV": -5.1, "upper_mark_eV": -0.8}}, "shares_within_0.3_eV_of_the_valence_band_top_percent": {"O 2p": 84, "Ac 5f": 4, "Ac 6d": 2, "the rest": 9}, "shares_within_0.3_eV_of_the_conduction_band_bottom_percent": {"Ac 6d": 19, "O 2p": 6, "Ac 5f": 2, "the rest": 73}, "shares_of_the_highest_filled_state_percent": {"O 2p": 84, "Ac 5f": 3, "Ac 6d": 3, "the rest": 10}, "shares_of_the_lowest_empty_state_percent": {"Ac 6d": 16, "O 2p": 4, "Ac 5f": 2, "the rest": 79}}, "structure": {"cell": {"a": 7.737, "c": 5.056}, "sites": [["Be", "4e", 0.1312, 0.6312, 0.0283], ["Ac", "4e", 0.3364, 0.8364, 0.4942], ["Si", "2a", 0, 0, 0], ["O", "2c", 0, 0.5, 0.1564], ["O", "4e", 0.1396, 0.6396, 0.7191], ["O", "8f", 0.0715, 0.8354, 0.1771]], "relaxed_in": "r²SCAN", "starting_structure": "a guess, made by putting other elements into another crystal's structure, and relaxing or resizing it with learned potentials"}, "ground_state": {"method": "r²SCAN", "program": "our DFT code", "energy_above_hull_meV_per_atom": 28, "magnetic_order": "none"}, "notes_on_the_results": {"notes": ["The rest of the states lies in shells that aren't named, such as most elements' outer s, or in no orbital, as between the atoms. At the conduction-band bottom it is so large that the named shells are a poor description. Most metals' empty p shells aren't projected on, so their neighbours' counts and shares take in part of that weight."]}, "run_times": {"this_property": ["Our DFT code, r²SCAN single point with density of states (24 atoms, 80 k-points, 539-point k-mesh for the density of states): 59 s on 16 vCPUs (Intel Xeon)."]}}